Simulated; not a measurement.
{"material": "P4₂/m PdS(001) on Fm-3m MgO(100)", "family": "junctions of semiconductors and insulators", "design": {"substrate": "MgO", "film": "PdS", "fit": 1}, "method": "One abrupt interface between two stoichiometric slabs in vacuum, at 0 K, with the film strained to the substrate. Indices are on the axes of each space group's standard setting. Each crystal was relaxed beforehand in r²SCAN+rVV10 in VASP. The learned potential PET-MAD ranked its faces and endings, and with D3 chose the arrangement, and but for magnetic metals and some other magnets set the film's thinning and inner displacements and each slab's far face, which DFT holds as they are. r²SCAN+rVV10 in our DFT code (PAW, 480 eV, dipole correction) relaxed up to 6 Å on each side of the interface, and the same atoms of each slab alone, for up to three pairs of endings. The values are those of the pair with the highest work of separation less the cost of its two cuts, which is the potential's less what the bare slabs gain in DFT. Band edges are those of the unstrained bulk crystals in HSE06, plus any spin–orbit shift from r²SCAN in VASP, lined up by the atoms' potentials in each slab's middle, and followed to the interface along any field there.", "check_against_measurements": {"summary": "The valence offsets were compared with published measurements on 103 pairs, whatever face was measured, and the conduction offsets on 40, many of them derived from measured gaps. They were 0.91 and 0.93 eV off (root mean square). Half of the valence offsets were within 0.38 eV, but 19 missed by over 1 eV, and the worst by 3.9 eV. Sorted afterwards, those with a face that is said to be made neutral by a partly filled plane, or with a warning of a field, did no better than predicting no change, and those with a gap of over 6 eV were about 1.2 eV off. The work and the dipole are unchecked. About a fifth of the library was added after this comparison: most of its magnets, ordered alloys and semimetals, every crystal of over 24 atoms, and those with Pr, Nd or a noble gas.", "properties": {"valence offset": {"bar": "missed, with a mean error in a change of 0.92 eV, against a bar of 0.35 and 1.76 for predicting no change", "least_change_taken_as_resolved": "0.95 eV"}, "conduction offset": {"bar": "missed, with a mean error in a change of 0.70 eV, against a bar of 0.35 and 1.42 for predicting no change", "least_change_taken_as_resolved": "0.95 eV"}}}, "known_limit": "Our DFT code often warns that a k-mesh, which is shifted off Γ, lacks the crystal's symmetry. For 107 bulk crystals with that warning, the HSE06 gaps were within 0.1 eV of VASP's. Its effect on the slabs is untested.", "warnings": ["Nothing tests how far the two crystals would react in time, or whether this interface could be grown. Other faces, endings or oxygen contents can give very different values."], "caution": "Some of these results are doubtful; see the notes after them.", "substrate": {"formula": "MgO", "space_group": "Fm-3m", "lattice_lengths_A": [4.185, 4.185, 4.185], "face": "(100)", "cells_in_the_ending": 1, "outer_planes_before_relaxing": "MgO, MgO at 2.1 Å", "on_the_relaxed_bare_face": "each element's outermost atom lies at a depth of 0.0 Å for O and 0.0 Å for Mg", "hse06_gap_eV": 6.69, "r2scan_rvv10_gap_without_spin_orbit_coupling_eV": 5.78, "spin_orbit_coupling_included": false, "bare_ionisation_energy_eV": 6.3, "bare_electron_affinity_eV": -0.39}, "film": {"formula": "PdS", "space_group": "P4_2/m", "lattice_lengths_A": [6.448, 6.448, 6.615], "face": "(001)", "cells_in_the_ending": 2, "outer_planes_before_relaxing": "Pd₃, Pd₂S₈ at 1.7 Å", "on_the_relaxed_bare_face": "each element's outermost atom lies at a depth of 0.0 Å for Pd and 0.3 Å for S", "note": "The lattice lengths are the unstrained crystal's, and the bare levels the strained film's.", "hse06_gap_eV": 0.88, "r2scan_rvv10_gap_without_spin_orbit_coupling_eV": 0.17, "spin_orbit_coupling_included": true, "bare_ionisation_energy_eV": 6.18, "bare_electron_affinity_eV": 5.3}, "fit": "2 cells of PdS(001) on 9 of MgO(100), with [1-10] along [011], in 78.8 Å² and 274 atoms; the film is strained by −2.6% and −2.6% in the plane and +2.9% along its normal", "values": {"valence_offset_eV": 1.36, "conduction_offset_eV": -4.45, "work_of_separation_J_per_m2": 0.76, "shortest_distance_across_A": 2.21, "interface_dipole_eV": 1.24, "alignment": "straddling (type I), with the lower conduction edge in PdS and the higher valence edge in PdS"}, "standard_errors": {}, "definitions": {"valence_offset_eV": "The film's valence edge less the substrate's.", "conduction_offset_eV": "The film's conduction edge less the substrate's.", "work_of_separation_J_per_m2": "The energy to part the interface into two relaxed slabs, with the film still strained.", "shortest_distance_across_A": "The shortest distance between an atom of the substrate and one of the film.", "interface_dipole_eV": "How far joining raises the film's levels against the substrate's, from where a common vacuum level puts them."}, "search": ["the learned potential PET-MAD, with D3's dispersion, relaxed 32 placings, and has a work of separation of 0.96 J/m² for this one", "MgO ends, before relaxing and in one cell of its face, in MgO, MgO at 2.1 Å", "PdS(001) is made neutral by a partly filled outer plane, and ends, before relaxing and in 2 cells of its face, in Pd₃, Pd₂S₈ at 1.7 Å"], "other_endings": [], "bonding": "shortest distance across 2.21 Å (Pd–O, the film's atom first); contacts within 1.17 times their covalent radii and 0.7 Å of both atoms' shortest: Pd–O 2.5 per nm² at 2.21 Å, Pd–Mg 5.1 per nm² at 2.51–2.96 Å", "structure": {"cell_A": [[8.877, 0.0, 0.0], [0.0, 8.877, 0.0], [0.0, 0.0, 56.0]], "symbols": "Mg O Mg O Mg O Mg O Mg O Mg O Mg O Mg O Mg O Mg O Mg O Mg O Mg O Mg O Mg O Mg O Mg O Mg O Mg O Mg O Mg O Mg O Mg O Mg O Mg O Mg O Mg O Mg O Mg O Mg O Mg O Mg O Mg O Mg O Mg O Mg O Mg O Mg O Mg O Mg O Mg O Mg O Mg O Mg O Mg O Mg O Mg O Mg O Mg O Mg O Mg O Mg O Mg O Mg O Mg O Mg O Mg O Mg O Mg O Mg O Mg O Mg O Mg O Mg O Mg O Mg O Mg O Mg O Mg O Mg O Mg O Mg O Mg O Mg O Mg O Mg O Mg O Mg O Mg O Mg O Mg O Pd Pd Pd S S S S Pd Pd S S S S Pd Pd Pd Pd Pd Pd S S S S Pd Pd S S S S Pd Pd Pd Pd Pd Pd S S S S Pd Pd S S S S Pd Pd Pd Pd Pd Pd S S S S Pd Pd S S S S Pd Pd Pd Pd Pd Pd S S S S Pd Pd S S S S Pd Pd Pd Pd Pd Pd S S S S Pd Pd S S S S Pd Pd Pd Pd Pd Pd S S S S Pd Pd S S S S Pd Pd Pd", "substrate_atoms": 162, "positions_from_the_learned_potential_A": [[8.87, 8.88, 7.24], [1.48, 1.48, 7.23], [1.48, 1.48, 9.33], [8.87, 8.88, 9.35], [2.96, 2.96, 11.43], [1.48, 1.48, 11.44], [1.48, 1.48, 13.53], [0.0, 2.96, 13.53], [0.0, 0.0, 15.62], [1.48, 1.48, 15.62], [1.48, 1.48, 17.71], [2.96, 0.0, 17.71], [8.87, 8.88, 19.82], [1.48, 1.48, 19.78], [1.45, 1.45, 21.9], [8.87, 0.0, 21.86], [8.86, 0.0, 24.16], [1.48, 1.46, 23.94], [8.87, 2.96, 7.24], [1.48, 4.44, 7.23], [1.48, 4.44, 9.33], [8.87, 2.96, 9.35], [2.96, 5.92, 11.43], [1.48, 4.44, 11.44], [1.48, 4.44, 13.53], [0.0, 5.92, 13.53], [0.0, 2.96, 15.62], [1.48, 4.44, 15.62], [1.48, 4.44, 17.71], [2.96, 2.96, 17.71], [8.87, 2.96, 19.83], [1.48, 4.44, 19.79], [1.48, 4.44, 21.91], [0.01, 2.97, 21.9], [8.86, 2.94, 24.06], [1.53, 4.45, 24.02], [8.87, 5.92, 7.24], [1.48, 7.4, 7.23], [1.48, 7.4, 9.33], [8.87, 5.92, 9.35], [2.96, 8.88, 11.43], [1.48, 7.4, 11.44], [1.48, 7.4, 13.53], [0.0, 8.88, 13.53], [0.0, 5.92, 15.62], [1.48, 7.4, 15.62], [1.48, 7.4, 17.71], [2.96, 5.92, 17.71], [8.87, 5.92, 19.83], [1.48, 7.4, 19.78], [1.45, 7.42, 21.91], [0.01, 5.91, 21.9], [8.86, 5.95, 24.09], [1.48, 7.42, 23.96], [2.96, 8.88, 7.24], [4.44, 1.48, 7.23], [4.44, 1.48, 9.33], [2.96, 8.88, 9.35], [5.92, 2.96, 11.43], [4.44, 1.48, 11.44], [4.44, 1.48, 13.53], [2.96, 2.96, 13.53], [2.96, 0.0, 15.62], [4.44, 1.48, 15.62], [4.44, 1.48, 17.71], [5.92, 8.88, 17.71], [2.96, 8.88, 19.82], [4.44, 1.48, 19.78], [4.47, 1.45, 21.91], [2.96, 0.0, 21.86], [2.96, 8.88, 24.04], [4.45, 1.46, 23.96], [2.96, 2.96, 7.24], [4.44, 4.44, 7.23], [4.44, 4.44, 9.33], [2.96, 2.96, 9.35], [5.92, 5.92, 11.43], [4.44, 4.44, 11.44], [4.44, 4.44, 13.53], [2.96, 5.92, 13.53], [2.96, 2.96, 15.62], [4.44, 4.44, 15.62], [4.44, 4.44, 17.71], [5.92, 2.96, 17.71], [2.96, 2.96, 19.82], [4.44, 4.44, 19.79], [4.45, 4.43, 21.91], [2.96, 2.96, 21.86], [2.97, 2.81, 23.88], [4.4, 4.43, 24.02], [2.96, 5.92, 7.24], [4.44, 7.4, 7.23], [4.44, 7.4, 9.33], [2.96, 5.92, 9.35], [5.92, 8.88, 11.43], [4.44, 7.4, 11.44], [4.44, 7.4, 13.53], [2.96, 8.88, 13.53], [2.96, 5.92, 15.62], [4.44, 7.4, 15.62], [4.44, 7.4, 17.71], [5.92, 5.92, 17.71], [2.96, 5.92, 19.82], [4.44, 7.4, 19.78], [4.47, 7.42, 21.9], [2.96, 5.92, 21.86], [2.96, 6.06, 23.88], [4.44, 7.42, 23.94], [5.92, 8.88, 7.24], [7.4, 1.48, 7.23], [7.4, 1.48, 9.33], [5.92, 8.88, 9.35], [8.88, 2.96, 11.43], [7.4, 1.48, 11.44], [7.4, 1.48, 13.53], [5.92, 2.96, 13.53], [5.92, 0.0, 15.62], [7.4, 1.48, 15.62], [7.4, 1.48, 17.71], [8.88, 0.0, 17.71], [5.93, 8.88, 19.82], [7.4, 1.49, 19.79], [7.4, 1.47, 21.95], [5.93, 8.88, 21.86], [5.94, 8.87, 24.15], [7.4, 1.48, 23.98], [5.92, 2.96, 7.24], [7.4, 4.44, 7.23], [7.4, 4.44, 9.33], [5.92, 2.96, 9.35], [8.88, 5.92, 11.43], [7.4, 4.44, 11.44], [7.4, 4.44, 13.53], [5.92, 5.92, 13.53], [5.92, 2.96, 15.62], [7.4, 4.44, 15.62], [7.4, 4.44, 17.71], [8.88, 2.96, 17.71], [5.92, 2.96, 19.83], [7.4, 4.44, 19.79], [7.4, 4.44, 21.95], [5.91, 2.96, 21.9], [5.94, 2.93, 24.09], [7.4, 4.44, 24.01], [5.92, 5.92, 7.24], [7.4, 7.4, 7.23], [7.4, 7.4, 9.33], [5.92, 5.92, 9.35], [8.88, 8.88, 11.43], [7.4, 7.4, 11.44], [7.4, 7.4, 13.53], [5.92, 8.88, 13.53], [5.92, 5.92, 15.62], [7.4, 7.4, 15.62], [7.4, 7.4, 17.71], [8.88, 5.92, 17.71], [5.92, 5.92, 19.83], [7.4, 7.39, 19.79], [7.4, 7.41, 21.95], [5.91, 5.91, 21.9], [5.95, 5.93, 24.06], [7.4, 7.39, 23.98], [0.78, 2.17, 48.38], [6.54, 4.32, 48.77], [5.11, 6.7, 48.41], [2.89, 1.33, 48.02], [7.44, 2.59, 47.77], [7.4, 6.18, 47.94], [2.97, 7.48, 48.0], [0.82, 6.66, 47.86], [5.02, 2.14, 47.92], [1.25, 4.39, 47.64], [0.2, 8.87, 47.64], [5.66, 8.83, 47.6], [4.33, 4.43, 48.02], [7.37, 8.86, 46.05], [1.7, 0.89, 46.01], [8.64, 3.48, 45.98], [2.96, 4.43, 46.08], [6.06, 5.4, 46.1], [4.17, 7.92, 46.0], [0.18, 0.0, 44.48], [1.29, 4.4, 44.49], [4.65, 4.45, 44.52], [5.69, 8.84, 44.48], [0.7, 6.62, 44.34], [5.17, 2.21, 44.35], [7.41, 2.71, 44.18], [2.92, 1.68, 44.19], [2.94, 7.15, 44.18], [7.31, 6.09, 44.23], [2.95, 8.85, 42.64], [1.91, 3.12, 42.64], [8.4, 1.27, 42.64], [7.38, 4.41, 42.64], [6.35, 7.56, 42.64], [3.96, 5.71, 42.64], [2.91, 1.68, 41.09], [7.41, 2.71, 41.09], [7.35, 6.12, 41.09], [2.97, 7.14, 41.09], [0.72, 6.63, 40.94], [5.16, 2.2, 40.94], [1.23, 4.38, 40.79], [0.2, 0.01, 40.79], [5.67, 8.82, 40.79], [4.64, 4.45, 40.79], [7.37, 8.85, 39.23], [1.65, 1.0, 39.24], [8.67, 3.39, 39.24], [2.94, 4.41, 39.23], [6.09, 5.44, 39.24], [4.23, 7.83, 39.24], [0.21, 0.01, 37.68], [1.23, 4.38, 37.68], [4.65, 4.45, 37.68], [5.67, 8.82, 37.68], [0.72, 6.63, 37.53], [5.16, 2.2, 37.53], [7.41, 2.71, 37.39], [2.91, 1.68, 37.39], [2.97, 7.14, 37.39], [7.35, 6.12, 37.39], [2.95, 8.85, 35.83], [1.91, 3.12, 35.83], [8.4, 1.27, 35.83], [7.38, 4.41, 35.83], [6.35, 7.56, 35.83], [3.96, 5.71, 35.83], [2.91, 1.68, 34.28], [7.41, 2.71, 34.28], [7.35, 6.12, 34.28], [2.97, 7.14, 34.28], [0.72, 6.63, 34.13], [5.16, 2.2, 34.13], [1.23, 4.38, 33.98], [0.2, 0.01, 33.98], [5.67, 8.82, 33.98], [4.64, 4.45, 33.98], [7.37, 8.85, 32.42], [1.65, 1.0, 32.43], [8.67, 3.39, 32.43], [2.94, 4.41, 32.42], [6.09, 5.44, 32.43], [4.23, 7.83, 32.43], [0.19, 0.01, 30.86], [1.24, 4.39, 30.89], [4.64, 4.44, 30.9], [5.69, 8.82, 30.85], [0.69, 6.63, 30.73], [5.18, 2.19, 30.72], [7.42, 2.72, 30.53], [2.95, 1.65, 30.61], [2.93, 7.18, 30.61], [7.34, 6.1, 30.53], [2.94, 8.85, 29.02], [2.04, 3.14, 29.11], [8.26, 1.18, 28.99], [7.38, 4.41, 28.94], [6.5, 7.64, 28.98], [3.84, 5.68, 29.12], [2.94, 1.63, 27.43], [7.42, 2.72, 27.35], [7.36, 6.1, 27.34], [2.95, 7.19, 27.43], [0.71, 6.67, 27.14], [5.18, 2.15, 27.15], [1.31, 4.39, 27.26], [8.87, 8.86, 26.95], [5.9, 8.84, 26.94], [4.6, 4.43, 27.29], [0.74, 2.18, 26.73], [2.97, 4.43, 25.78], [5.16, 6.64, 26.73]], "relaxed_positions_A": [[8.87, 8.88, 7.24], [1.48, 1.48, 7.23], [1.48, 1.48, 9.33], [8.87, 8.88, 9.35], [2.96, 2.96, 11.43], [1.48, 1.48, 11.44], [1.48, 1.48, 13.53], [0.0, 2.96, 13.53], [0.0, 0.0, 15.62], [1.48, 1.48, 15.62], [1.48, 1.48, 17.71], [2.96, 0.0, 17.71], [8.87, 8.88, 19.81], [1.48, 1.48, 19.81], [1.45, 1.46, 21.9], [8.87, 0.0, 21.9], [8.86, 0.0, 24.1], [1.47, 1.47, 24.0], [8.87, 2.96, 7.24], [1.48, 4.44, 7.23], [1.48, 4.44, 9.33], [8.87, 2.96, 9.35], [2.96, 5.92, 11.43], [1.48, 4.44, 11.44], [1.48, 4.44, 13.53], [0.0, 5.92, 13.53], [0.0, 2.96, 15.62], [1.48, 4.44, 15.62], [1.48, 4.44, 17.71], [2.96, 2.96, 17.71], [8.87, 2.96, 19.81], [1.48, 4.44, 19.81], [1.48, 4.44, 21.9], [0.01, 2.97, 21.93], [8.85, 2.94, 24.04], [1.54, 4.45, 24.1], [8.87, 5.92, 7.24], [1.48, 7.4, 7.23], [1.48, 7.4, 9.33], [8.87, 5.92, 9.35], [2.96, 8.88, 11.43], [1.48, 7.4, 11.44], [1.48, 7.4, 13.53], [0.0, 8.88, 13.53], [0.0, 5.92, 15.62], [1.48, 7.4, 15.62], [1.48, 7.4, 17.71], [2.96, 5.92, 17.71], [8.87, 5.92, 19.81], [1.48, 7.4, 19.81], [1.45, 7.42, 21.9], [0.01, 5.91, 21.93], [8.86, 5.95, 24.05], [1.47, 7.41, 24.0], [2.96, 8.88, 7.24], [4.44, 1.48, 7.23], [4.44, 1.48, 9.33], [2.96, 8.88, 9.35], [5.92, 2.96, 11.43], [4.44, 1.48, 11.44], [4.44, 1.48, 13.53], [2.96, 2.96, 13.53], [2.96, 0.0, 15.62], [4.44, 1.48, 15.62], [4.44, 1.48, 17.71], [5.92, 8.88, 17.71], [2.96, 8.88, 19.81], [4.44, 1.48, 19.81], [4.46, 1.45, 21.9], [2.96, -0.0, 21.9], [2.96, 8.88, 24.02], [4.44, 1.46, 24.0], [2.96, 2.96, 7.24], [4.44, 4.44, 7.23], [4.44, 4.44, 9.33], [2.96, 2.96, 9.35], [5.92, 5.92, 11.43], [4.44, 4.44, 11.44], [4.44, 4.44, 13.53], [2.96, 5.92, 13.53], [2.96, 2.96, 15.62], [4.44, 4.44, 15.62], [4.44, 4.44, 17.71], [5.92, 2.96, 17.71], [2.96, 2.95, 19.8], [4.44, 4.44, 19.81], [4.44, 4.44, 21.9], [2.96, 2.96, 21.89], [2.96, 2.81, 23.88], [4.38, 4.43, 24.1], [2.96, 5.92, 7.24], [4.44, 7.4, 7.23], [4.44, 7.4, 9.33], [2.96, 5.92, 9.35], [5.92, 8.88, 11.43], [4.44, 7.4, 11.44], [4.44, 7.4, 13.53], [2.96, 8.88, 13.53], [2.96, 5.92, 15.62], [4.44, 7.4, 15.62], [4.44, 7.4, 17.71], [5.92, 5.92, 17.71], [2.96, 5.92, 19.8], [4.44, 7.4, 19.81], [4.46, 7.42, 21.9], [2.96, 5.92, 21.89], [2.96, 6.07, 23.89], [4.44, 7.41, 23.99], [5.92, 8.88, 7.24], [7.4, 1.48, 7.23], [7.4, 1.48, 9.33], [5.92, 8.88, 9.35], [8.88, 2.96, 11.43], [7.4, 1.48, 11.44], [7.4, 1.48, 13.53], [5.92, 2.96, 13.53], [5.92, 0.0, 15.62], [7.4, 1.48, 15.62], [7.4, 1.48, 17.71], [8.88, 0.0, 17.71], [5.93, 8.88, 19.81], [7.4, 1.49, 19.82], [7.4, 1.47, 21.94], [5.92, 8.87, 21.9], [5.94, 8.87, 24.1], [7.39, 1.48, 24.01], [5.92, 2.96, 7.24], [7.4, 4.44, 7.23], [7.4, 4.44, 9.33], [5.92, 2.96, 9.35], [8.88, 5.92, 11.43], [7.4, 4.44, 11.44], [7.4, 4.44, 13.53], [5.92, 5.92, 13.53], [5.92, 2.96, 15.62], [7.4, 4.44, 15.62], [7.4, 4.44, 17.71], [8.88, 2.96, 17.71], [5.92, 2.96, 19.81], [7.4, 4.44, 19.82], [7.4, 4.44, 21.94], [5.91, 2.97, 21.93], [5.94, 2.93, 24.05], [7.4, 4.44, 24.04], [5.92, 5.92, 7.24], [7.4, 7.4, 7.23], [7.4, 7.4, 9.33], [5.92, 5.92, 9.35], [8.88, 8.88, 11.43], [7.4, 7.4, 11.44], [7.4, 7.4, 13.53], [5.92, 8.88, 13.53], [5.92, 5.92, 15.62], [7.4, 7.4, 15.62], [7.4, 7.4, 17.71], [8.88, 5.92, 17.71], [5.92, 5.92, 19.81], [7.4, 7.39, 19.82], [7.4, 7.41, 21.94], [5.91, 5.9, 21.93], [5.95, 5.93, 24.04], [7.4, 7.39, 24.01], [0.79, 2.17, 48.48], [6.55, 4.33, 48.87], [5.12, 6.71, 48.51], [2.9, 1.34, 48.12], [7.45, 2.59, 47.87], [7.4, 6.19, 48.04], [2.97, 7.49, 48.1], [0.83, 6.67, 47.96], [5.03, 2.15, 48.02], [1.26, 4.39, 47.75], [0.2, 8.88, 47.74], [5.67, 8.84, 47.7], [4.34, 4.43, 48.12], [7.38, 8.86, 46.16], [1.71, 0.89, 46.11], [8.65, 3.49, 46.09], [2.97, 4.44, 46.18], [6.07, 5.4, 46.2], [4.18, 7.93, 46.1], [0.19, 0.01, 44.58], [1.29, 4.41, 44.59], [4.65, 4.46, 44.62], [5.7, 8.84, 44.58], [0.71, 6.63, 44.44], [5.17, 2.21, 44.45], [7.42, 2.72, 44.28], [2.93, 1.68, 44.29], [2.95, 7.16, 44.28], [7.32, 6.1, 44.34], [2.95, 8.86, 42.74], [1.92, 3.13, 42.74], [8.41, 1.27, 42.74], [7.39, 4.42, 42.74], [6.36, 7.57, 42.74], [3.97, 5.71, 42.74], [2.92, 1.69, 41.19], [7.42, 2.71, 41.19], [7.36, 6.13, 41.19], [2.98, 7.15, 41.19], [0.73, 6.64, 41.04], [5.16, 2.2, 41.04], [1.24, 4.39, 40.89], [0.21, 0.02, 40.89], [5.68, 8.83, 40.89], [4.65, 4.45, 40.89], [7.38, 8.86, 39.34], [1.66, 1.0, 39.34], [8.68, 3.39, 39.34], [2.94, 4.42, 39.34], [6.1, 5.44, 39.34], [4.24, 7.83, 39.34], [0.22, 0.02, 37.78], [1.24, 4.39, 37.78], [4.65, 4.45, 37.78], [5.68, 8.83, 37.78], [0.73, 6.64, 37.63], [5.17, 2.2, 37.63], [7.42, 2.71, 37.49], [2.92, 1.69, 37.49], [2.98, 7.15, 37.49], [7.36, 6.13, 37.49], [2.95, 8.86, 35.93], [1.92, 3.13, 35.93], [8.41, 1.27, 35.93], [7.39, 4.42, 35.93], [6.36, 7.57, 35.93], [3.97, 5.71, 35.93], [2.92, 1.69, 34.38], [7.42, 2.71, 34.38], [7.36, 6.13, 34.38], [2.98, 7.15, 34.38], [0.73, 6.64, 34.23], [5.16, 2.2, 34.23], [1.24, 4.39, 34.08], [0.21, 0.02, 34.08], [5.68, 8.83, 34.08], [4.65, 4.45, 34.08], [7.38, 8.86, 32.53], [1.66, 1.0, 32.53], [8.68, 3.39, 32.53], [2.94, 4.42, 32.53], [6.1, 5.44, 32.53], [4.24, 7.83, 32.53], [0.21, 0.01, 30.97], [1.23, 4.4, 31.0], [4.66, 4.44, 31.0], [5.68, 8.83, 30.97], [0.71, 6.64, 30.86], [5.18, 2.2, 30.86], [7.43, 2.71, 30.64], [2.94, 1.68, 30.71], [2.96, 7.16, 30.71], [7.34, 6.13, 30.64], [2.95, 8.86, 29.15], [2.05, 3.2, 29.2], [8.29, 1.17, 29.11], [7.39, 4.42, 29.07], [6.49, 7.67, 29.11], [3.85, 5.64, 29.21], [2.94, 1.69, 27.6], [7.43, 2.68, 27.52], [7.34, 6.16, 27.52], [2.96, 7.15, 27.6], [0.72, 6.67, 27.24], [5.18, 2.18, 27.24], [1.31, 4.39, 27.3], [8.93, 8.88, 27.1], [5.84, 8.84, 27.1], [4.59, 4.45, 27.31], [0.75, 2.18, 26.79], [2.95, 4.43, 25.79], [5.15, 6.66, 26.79]], "largest_force_eV_per_A": 0.022}, "notes_on_the_results": {"warnings": ["Alone, the slab of PdS has states deep in its gap, as a face that isn't fully reconstructed does. Its bare levels, the dipole and the work may therefore be far from a real surface's, and so may the line-up where the crystals hardly bond.", "The joined cell has next to no gap in r²SCAN, so the offsets depend on how the states there are filled.", "The joined cell has rearranged, moving an atom of Pd in PdS by 1.9 Å, and another search could end elsewhere.", "Alone, the slab of PdS has rearranged, moving an atom of Pd by 2.0 Å, much as in the joined cell. Its bare levels are that slab's, and the work is measured against it."]}, "run_times": ["structure search with the learned potential PET-MAD and D3 (274 atoms): 580 s on 16 vCPUs (Intel Xeon).", "r²SCAN+rVV10 potentials and edges of a bulk crystal in our DFT code, 2 runs (2 to 16 atoms): 6 to 8 s each on 16 vCPUs (Intel Xeon).", "HSE06 band edges of a bulk crystal in our DFT code, 2 runs (2 to 16 atoms): 4 to 10 s each on 16 vCPUs (AMD EPYC).", "r²SCAN+rVV10 relaxation of a slab in our DFT code, 3 runs (112 to 274 atoms): 94 to 1,867 s each on 16 vCPUs (AMD EPYC, Intel Xeon).", "r²SCAN+rVV10 single point of a slab in our DFT code (274 atoms): 647 s on 60 vCPUs (Intel Xeon).", "r²SCAN+rVV10 single point of a slab in our DFT code, 2 runs (112 to 162 atoms): 91 to 194 s each on 16 vCPUs (AMD EPYC)."]}